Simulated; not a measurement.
{"material": "P4/mbm Ta₃B₂(100) on Cmc2₁ Ag₂GeS₃(110)", "family": "metals on semiconductors and insulators", "design": {"substrate": "Ag2GeS3", "film": "Ta3B2", "fit": 1}, "method": "One abrupt interface between two stoichiometric slabs in vacuum, at 0 K, with the film strained to the substrate. Indices are on the axes of each space group's standard setting. Each crystal was relaxed beforehand in r²SCAN+rVV10 in VASP. The learned potential PET-MAD ranked its faces and endings, and with D3 chose the arrangement, and but for magnetic metals and some other magnets set the film's thinning and inner displacements and each slab's far face, which DFT holds as they are. r²SCAN+rVV10 in our DFT code (PAW, 480 eV, dipole correction) relaxed up to 6 Å on each side of the interface, and the same atoms of each slab alone, for up to three pairs of endings. The values are those of the pair with the highest work of separation less the cost of its two cuts, which is the potential's less what the bare slabs gain in DFT. Band edges are those of the unstrained bulk crystals in HSE06, plus any spin–orbit shift from r²SCAN in VASP, lined up by the atoms' potentials in each slab's middle, and followed to the interface along any field there.", "check_against_measurements": {"summary": "The barriers were compared with published measurements on 249 pairs, whatever face was measured and with a pair's two barriers related by its measured gap, and were 0.45 eV off for electrons and 0.53 for holes (root mean square), with the largest misses on wide gaps. Their differences between two substrates under one metal beat predicting none, though for electrons only narrowly without the gaps of over 5 eV, but those between two metals on one substrate didn't: they were 0.44 eV off against 0.38, though 70% of those measured at 0.2 eV or more had the right sign. The works were compared with those of 62 pairs, mostly from liquid drops on ceramics or glass and then raised by 28% (the median by which the solid metals' calculated surface energies exceed their liquids' measured surface tensions), and were 0.76 J/m² too high on average, most of all on nitrides, SiC and diamond, and their differences were worse than predicting none (1.04 against 0.54 J/m²). The dipole is unchecked. Where two metals' barriers were calculated to differ by 0.65 eV or more, the measured difference was typically a third of that, so a ranking of metals is the calculation's, and may not hold in real contacts. The 25 electron barriers that were calculated at 0.6 eV or less, with 1.5 eV or more for holes, were 0.5 eV too low on average. About a fifth of the library was added after this comparison: most of its magnets, ordered alloys and semimetals, every crystal of over 24 atoms, and those with Pr, Nd or a noble gas. Eleven electron barriers with those metals, seven of them Cr's, were then 0.77 eV off, or 0.43 without Cr on BN, which was 2.2 eV too low. Three more were stopped unfinished.", "properties": {"electron barrier": {"bar": "missed, with an error in a change of substrate of 0.63 eV, against a bar of 0.40 and 1.31 for predicting no change", "least_change_taken_as_resolved": "0.65 eV"}, "hole barrier": {"bar": "missed, with an error in a change of substrate of 0.80 eV, against a bar of 0.40 and 1.71 for predicting no change", "least_change_taken_as_resolved": "0.8 eV"}}, "failed": {"a barrier's change between two metals on one substrate": "an error of 0.44 eV, against a bar of 0.40 and 0.38 for predicting no change", "work of separation": "an error in a change of 1.04 J/m², against a bar of 0.45 and 0.54 for predicting no change"}}, "known_limit": "Against measurements of liquid metals on crystals with a gap, this method's works of separation did worse than predicting no change. They are those of ideal, clean faces, and can be many times the measured ones, above all on diamond, SiC and nitrides.", "warnings": ["Nothing tests how far the two crystals would react in time, or whether this interface could be grown. Other faces, endings or oxygen contents can give very different values."], "caution": "Some of these results are doubtful; see the notes after them.", "substrate": {"formula": "Ag2GeS3", "space_group": "Cmc2_1", "lattice_lengths_A": [11.71, 6.995, 6.43], "face": "(110)", "cells_in_the_ending": 1, "outer_planes_before_relaxing": "GeS₂, Ag at 0.3 Å, Ag₂S at 2.1 Å, S at 2.4 Å", "on_the_relaxed_bare_face": "each element's outermost atom lies at a depth of 0.0 Å for S, 0.7 Å for Ge and 0.9 Å for Ag", "hse06_gap_eV": 1.62, "r2scan_rvv10_gap_without_spin_orbit_coupling_eV": 0.92, "spin_orbit_coupling_included": true, "bare_ionisation_energy_eV": 6.31, "bare_electron_affinity_eV": 4.69}, "film": {"formula": "Ta3B2", "space_group": "P4/mbm", "lattice_lengths_A": [6.169, 6.169, 3.28], "face": "(100)", "cells_in_the_ending": 1, "outer_planes_before_relaxing": "Ta, B at 0.4 Å, Ta at 1.1 Å, B at 1.8 Å", "on_the_relaxed_bare_face": "each element's outermost atom lies at a depth of 0.0 Å for Ta and 0.4 Å for B", "note": "The lattice lengths are the unstrained crystal's, and the bare levels the strained film's.", "bare_work_function_eV": 4.3}, "fit": "2 cells of Ta₃B₂(100) on 1 of Ag₂GeS₃(110), with [010] along [001], in 43.9 Å² and 88 atoms; the film is strained by +4.2% and +4.0% in the plane and −1.5% along its normal", "values": {"electron_barrier_eV": 0.35, "hole_barrier_eV": 1.27, "work_of_separation_J_per_m2": 3.43, "shortest_distance_across_A": 1.9, "interface_dipole_eV": -0.74}, "standard_errors": {}, "definitions": {"electron_barrier_eV": "The substrate's conduction edge less the Fermi level.", "hole_barrier_eV": "The Fermi level less the substrate's valence edge.", "work_of_separation_J_per_m2": "The energy to part the interface into two relaxed slabs, with the film still strained.", "shortest_distance_across_A": "The shortest distance between an atom of the substrate and one of the film.", "interface_dipole_eV": "How far joining raises the film's levels against the substrate's, from where a common vacuum level puts them."}, "search": ["the learned potential PET-MAD, with D3's dispersion, relaxed 48 placings of 3 pairs of endings, and has a work of separation of 3.62 J/m² for this one", "Ag₂GeS₃ ends, before relaxing and in one cell of its face, in GeS₂, Ag at 0.3 Å, Ag₂S at 2.1 Å, S at 2.4 Å", "Ta₃B₂ ends, before relaxing and in one cell of its face, in Ta, B at 0.4 Å, Ta at 1.1 Å, B at 1.8 Å"], "other_endings": ["in the same DFT with Ta₃B₂ ending in Ta, B at 0.7 Å, Ta at 1.1 Å, Ta at 2.0 Å, which ranks 0.48 J/m² behind: electron barrier 0.27 eV, hole barrier 1.35 eV, dipole −1.36 eV and work of separation 3.26 J/m², with a bare work function of 3.61 eV for Ta₃B₂ and Ta–S nearest across (its joined cell's furthest atom, of S, moved 1.35 Å; less sure, for charge in r²SCAN's own bands, a rearranged joined cell and the start of a reaction or of mixing)", "in the same DFT with Ta₃B₂ ending in B, Ta at 0.4 Å, Ta at 1.3 Å, B at 1.7 Å, which ranks 0.69 J/m² behind: electron barrier 0.30 eV, hole barrier 1.32 eV, dipole −0.38 eV and work of separation 3.03 J/m², with a bare work function of 4.61 eV for Ta₃B₂ and B–S nearest across (its joined cell's furthest atom, of Ag, moved 1.35 Å; less sure, for a rearranged joined cell and the start of a reaction or of mixing)"], "bonding": "shortest distance across 1.90 Å (B–S, the film's atom first); contacts within 1.17 times their covalent radii and 0.7 Å of both atoms' shortest: B–S 2.3 per nm² at 1.90 Å, B–Ag 2.3 per nm² at 2.17 Å, Ta–S 13.7 per nm² at 2.43–2.56 Å, Ta–Ge 6.8 per nm² at 2.67–2.74 Å", "structure": {"cell_A": [[6.43, 0.0, 0.0], [0.0, 6.82, 0.0], [0.0, 0.0, 48.0]], "symbols": "S S Ge Ag S Ag Ag S Ag Ge S S S S Ge Ag S Ag Ag S Ag Ge S S S S Ge Ag S Ag Ag S Ag Ge S S S S Ge Ag S Ag Ag S Ag Ge S S Ta B Ta B Ta Ta B Ta B Ta Ta B Ta B Ta Ta B Ta B Ta Ta B Ta B Ta Ta B Ta B Ta Ta B Ta B Ta Ta B Ta B Ta", "substrate_atoms": 48, "positions_from_the_learned_potential_A": [[1.05, 5.34, 6.73], [3.91, 3.0, 6.85], [2.97, 4.81, 7.46], [6.25, 3.34, 7.66], [4.0, 6.16, 8.8], [3.22, 1.79, 8.98], [0.1, 5.96, 9.04], [0.7, 1.65, 9.28], [3.21, 4.99, 10.89], [0.18, 2.71, 11.11], [0.72, 4.82, 11.2], [4.26, 2.64, 11.21], [1.06, 1.64, 12.92], [3.93, 6.29, 12.96], [3.4, 1.57, 13.04], [6.42, 6.16, 13.26], [3.93, 2.64, 14.86], [3.21, 5.1, 15.05], [6.42, 2.43, 15.11], [0.72, 4.89, 15.3], [3.21, 1.37, 16.89], [0.18, 5.96, 17.12], [0.72, 1.24, 17.19], [4.28, 5.89, 17.23], [1.06, 4.87, 18.93], [3.93, 2.7, 18.97], [3.4, 4.81, 19.04], [6.42, 2.57, 19.27], [3.93, 5.87, 20.86], [3.21, 1.51, 21.05], [6.42, 5.67, 21.12], [0.72, 1.31, 21.3], [3.21, 4.6, 22.9], [0.18, 2.37, 23.12], [0.72, 4.47, 23.2], [4.28, 2.3, 23.24], [1.1, 1.23, 24.97], [4.05, 5.96, 24.98], [3.42, 1.22, 25.03], [0.16, 5.64, 25.48], [4.26, 2.57, 26.52], [2.77, 4.82, 26.74], [0.25, 1.99, 27.27], [0.21, 4.55, 27.78], [3.82, 3.14, 28.86], [2.01, 5.0, 29.2], [1.68, 1.51, 29.35], [4.73, 6.72, 29.05], [2.79, 1.55, 41.27], [1.28, 6.66, 40.84], [5.05, 6.66, 40.51], [2.62, 6.66, 39.66], [0.67, 1.55, 39.31], [3.92, 1.55, 38.46], [5.71, 6.66, 38.05], [1.82, 6.66, 37.36], [4.35, 6.66, 36.71], [6.16, 1.55, 36.3], [2.94, 1.55, 35.41], [1.12, 6.66, 34.99], [5.03, 6.66, 34.35], [2.47, 6.66, 33.66], [0.7, 1.55, 33.25], [3.89, 1.55, 32.46], [5.77, 6.66, 31.99], [1.8, 6.67, 31.18], [4.32, 6.66, 30.89], [5.92, 1.56, 30.37], [2.79, 4.96, 41.27], [1.28, 3.25, 40.84], [5.05, 3.25, 40.51], [2.62, 3.25, 39.66], [0.67, 4.96, 39.31], [3.92, 4.96, 38.46], [5.71, 3.25, 38.05], [1.82, 3.25, 37.36], [4.35, 3.25, 36.71], [6.16, 4.96, 36.3], [2.94, 4.96, 35.41], [1.13, 3.25, 34.99], [5.04, 3.26, 34.36], [2.47, 3.26, 33.67], [0.69, 4.96, 33.24], [3.88, 4.96, 32.44], [5.83, 3.26, 32.03], [1.85, 3.22, 31.19], [4.42, 3.26, 30.95], [5.96, 4.94, 30.27]], "relaxed_positions_A": [[1.05, 5.34, 6.73], [3.91, 3.0, 6.85], [2.97, 4.81, 7.46], [6.25, 3.34, 7.66], [4.0, 6.16, 8.8], [3.22, 1.79, 8.98], [0.1, 5.96, 9.04], [0.7, 1.65, 9.28], [3.21, 4.99, 10.89], [0.18, 2.71, 11.11], [0.72, 4.82, 11.2], [4.26, 2.64, 11.21], [1.06, 1.64, 12.92], [3.93, 6.29, 12.96], [3.4, 1.57, 13.04], [6.42, 6.16, 13.26], [3.93, 2.64, 14.86], [3.21, 5.1, 15.05], [6.42, 2.43, 15.11], [0.72, 4.89, 15.3], [3.21, 1.37, 16.89], [0.18, 5.96, 17.12], [0.72, 1.24, 17.19], [4.28, 5.89, 17.23], [1.06, 4.87, 18.93], [3.93, 2.7, 18.97], [3.4, 4.81, 19.04], [6.42, 2.57, 19.27], [3.93, 5.87, 20.86], [3.21, 1.51, 21.05], [6.42, 5.67, 21.12], [0.72, 1.31, 21.3], [3.21, 4.6, 22.9], [0.18, 2.37, 23.12], [0.72, 4.47, 23.2], [4.28, 2.3, 23.24], [1.1, 1.21, 24.94], [4.08, 5.97, 24.91], [3.42, 1.23, 25.04], [0.18, 5.59, 25.58], [4.27, 2.58, 26.5], [2.98, 5.02, 26.85], [0.23, 1.88, 27.3], [0.16, 4.47, 27.84], [3.86, 3.12, 28.86], [2.02, 5.01, 29.17], [1.69, 1.49, 29.37], [4.74, 6.74, 29.04], [2.75, 1.54, 41.3], [1.24, 6.66, 40.87], [5.01, 6.65, 40.54], [2.57, 6.66, 39.69], [0.62, 1.54, 39.34], [3.88, 1.54, 38.49], [5.66, 6.66, 38.08], [1.77, 6.66, 37.39], [4.31, 6.66, 36.74], [6.12, 1.54, 36.33], [2.9, 1.54, 35.44], [1.09, 6.65, 35.01], [5.0, 6.65, 34.38], [2.46, 6.65, 33.7], [0.68, 1.54, 33.27], [3.86, 1.54, 32.49], [5.75, 6.64, 32.03], [1.78, 6.68, 31.24], [4.31, 6.65, 30.89], [5.92, 1.55, 30.41], [2.75, 4.95, 41.3], [1.24, 3.25, 40.87], [5.01, 3.24, 40.54], [2.57, 3.25, 39.69], [0.62, 4.95, 39.34], [3.88, 4.95, 38.49], [5.66, 3.25, 38.08], [1.77, 3.25, 37.39], [4.31, 3.25, 36.74], [6.12, 4.95, 36.33], [2.9, 4.95, 35.44], [1.1, 3.25, 35.01], [5.01, 3.26, 34.39], [2.46, 3.26, 33.7], [0.69, 4.94, 33.27], [3.84, 4.96, 32.46], [5.81, 3.27, 32.07], [1.84, 3.21, 31.21], [4.42, 3.26, 30.95], [5.95, 4.93, 30.28]], "largest_force_eV_per_A": 0.029}, "notes_on_the_results": {"warnings": ["The joined cell has rearranged, moving an atom of Ag in Ag₂GeS₃ by 2.2 Å, and another search could end elsewhere.", "The crystals have begun to react or mix, and the values include that. These atoms have lost at least half of their shortest bonds to their own crystal, and are bonded to the other: 1 Ge of Ag₂GeS₃ (from S to Ta), 1 S of Ag₂GeS₃ (from Ge to Ta) and 1 S of Ag₂GeS₃ (from Ag to B)."]}, "run_times": ["structure search with the learned potential PET-MAD and D3 (88 atoms): 188 s on 16 vCPUs (Intel Xeon).", "r²SCAN+rVV10 potentials and edges of a bulk crystal in our DFT code (12 atoms): 7 s on 16 vCPUs (AMD EPYC).", "HSE06 band edges of a bulk crystal in our DFT code (12 atoms): 14 s on 16 vCPUs (AMD EPYC).", "r²SCAN+rVV10 relaxation of a slab in our DFT code, 7 runs (40 to 88 atoms): 70 to 836 s each on 16 vCPUs (AMD EPYC, Intel Xeon).", "r²SCAN+rVV10 single point of a slab in our DFT code, 7 runs (40 to 88 atoms): 32 to 336 s each on 16 vCPUs (AMD EPYC)."]}